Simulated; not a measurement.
{"formula": "PbBAsS4", "space_group": "P2_1", "property": "band gap", "method": {"name": "HSE06, without phonons or spin–orbit coupling, but for the values that name the coupling", "program": "dft", "known_error": "In our tests on 56 compounds of Tl, Pb or Bi, HSE06 without spin–orbit coupling missed the measured gap by 0.5 eV on average, and was usually too wide."}, "notes": ["HSE06's band edges were sought on its k-mesh, at points where the ground state's bands lie at or near their edges, and where its own levels pointed to a narrower gap. So a place that symmetry doesn't fix is usually taken from those bands, and is only rough.", "The change that spin–orbit coupling makes to the gap is from HSE06 made self-consistent with it.", "In our tests on 16 gaps under 4 eV, HSE06 with the coupling was 0.2 eV narrower than measured on average, and it can be 1 eV narrower in an ionic crystal.", "Coordinates of k are in the reciprocal axes of the conventional cell."], "structure": {"cell": {"a": 5.969, "b": 6.092, "c": 9.191, "beta": 108.73}, "sites": [["Pb", "2a", 0.2395, 0, 0.43], ["B", "2a", 0.3194, 0.4489, 0.8078], ["As", "2a", 0.2056, 0.9509, 0.8253], ["S", "2a", 0.056, 0.4448, 0.8598], ["S", "2a", 0.083, 0.4475, 0.4084], ["S", "2a", 0.4705, 0.2002, 0.7826], ["S", "2a", 0.4712, 0.6982, 0.7861]], "relaxed_in": "r²SCAN+rVV10", "starting_structure": "a guess, made by putting other elements into another crystal's structure, and relaxing or resizing it with learned potentials"}, "values": {"band_gap_eV": 2.68, "gap_type": "indirect", "valence_top_at": "near k = (0.38, 0.23, −0.03)", "conduction_bottom_at": "near k = (0.13, 0, −0.15)", "least_direct_gap_eV": 2.81, "least_direct_gap_at": "near k = (0.46, 0.26, 0.01)", "band_gap_with_spin_orbit_eV": 2.46, "least_direct_gap_with_spin_orbit_eV": 2.49}, "ground_state": {"method": "r²SCAN+rVV10", "program": "dft", "energy_above_hull_meV_per_atom": 12, "band_gap_eV": 2.17, "band_gap_with_spin_orbit_eV": 1.99, "magnetic_order": "none"}, "run_times": {"this_property": ["HSE06 single point with band energies, 2 runs (14 atoms): 19 s (12 k-points, bands at 5 k-points) and 45 s (30 k-points, bands at 12 k-points) on 16 vCPUs (Intel Xeon).", "HSE06+SOC single point with band energies (14 atoms, 12 k-points, bands at 5 k-points): 3.0 min on 16 vCPUs (Intel Xeon).", "Together these used 64 vCPU-minutes."]}}